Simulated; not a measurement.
{"series": "Ordered monolayers: R = octadecyl; bare tetragonal SrTiO₃(001), SrO-ended; 2.20 molecules per nm²", "what_changes": "the head", "about": "These values are gathered from the members' own records, and the series may have further members that aren't given here. A pair of members is compared in the methods that have both. The methods disagree on it if two put it in opposite orders, each by more than any stated margin, and it's otherwise too close to tell if one is within that margin. Signs are counted likewise. A percentage is null where the mean size is within the margin. Agreement between methods doesn't show that they're right.", "quantities": [{"quantity": "the energy of the equation, per molecule, in eV", "methods_and_checks": ["Plane-wave PAW DFT in VASP 6.6.1, at 0 K with no vibrations. rev-vdW-DF2 relaxed the structures, and r²SCAN+rVV10, optB88-vdW and BEEF-vdW are single points on those. This slab is thin: with four more planes, one layer's change of work function grew by 0.29 eV (12%), and the energy moved by at most 0.05 eV (4%). These calculations missed our marks against measured monolayers, as their changes of work function are off by 69 to 87%, mostly too negative, and their energies are unchecked. A second, harder search of 55 random layers found a packing over 0.1 eV lower for 3 of them, by up to 0.3 eV (16%). It moved their changes of work function, which depend strongly on the packing, by about 0.14 eV (12%) on average, and by up to 1.6 eV."], "members": [{"member": "R–PO(OH)₂ → RPO₃H* + H*", "note": "Protons moved as it relaxed. In each cell the molecules have given 4 to the face, where by the equation they give 2. The values are of the relaxed structure. One of the face's Sr has moved by 1.2 Å under the layer, and the values include that change of the face.", "rev-vdW-DF2": -4.64, "r²SCAN+rVV10": -4.93, "optB88-vdW": -5.39, "BEEF-vdW": -4.35}, {"member": "R–SO₃H → RSO₃* + H*", "rev-vdW-DF2": -4.31, "r²SCAN+rVV10": -4.56, "optB88-vdW": -5.07, "BEEF-vdW": -4.11}], "agreement": {"margin": 0.1, "all methods": {"on_each_member's_sign": {"agree": 2, "disagree": 0}, "on_each_pair's_order": {"agree": 1, "disagree": 0}}, "r²SCAN+rVV10 against rev-vdW-DF2": {"on_each_member's_sign": {"agree": 2, "disagree": 0}, "on_each_pair's_order": {"agree": 1, "disagree": 0}, "mean_difference": -0.27, "mean_absolute_difference_as_percent_of_the_mean_size": 6.0, "mean_absolute_difference_in_changes_between_members_as_percent_of_their_mean_size": 12.1}, "optB88-vdW against rev-vdW-DF2": {"on_each_member's_sign": {"agree": 2, "disagree": 0}, "on_each_pair's_order": {"agree": 1, "disagree": 0}, "mean_difference": -0.755, "mean_absolute_difference_as_percent_of_the_mean_size": 16.9, "mean_absolute_difference_in_changes_between_members_as_percent_of_their_mean_size": 3.0}, "BEEF-vdW against rev-vdW-DF2": {"on_each_member's_sign": {"agree": 2, "disagree": 0}, "on_each_pair's_order": {"agree": 1, "disagree": 0}, "mean_difference": 0.245, "mean_absolute_difference_as_percent_of_the_mean_size": 5.5, "mean_absolute_difference_in_changes_between_members_as_percent_of_their_mean_size": 27.3}}}, {"quantity": "the change of work function, in eV", "methods_and_checks": ["Plane-wave PAW DFT in VASP 6.6.1, at 0 K with no vibrations. rev-vdW-DF2 relaxed the structures, and r²SCAN+rVV10, optB88-vdW and BEEF-vdW are single points on those. This slab is thin: with four more planes, one layer's change of work function grew by 0.29 eV (12%), and the energy moved by at most 0.05 eV (4%). These calculations missed our marks against measured monolayers, as their changes of work function are off by 69 to 87%, mostly too negative, and their energies are unchecked. A second, harder search of 55 random layers found a packing over 0.1 eV lower for 3 of them, by up to 0.3 eV (16%). It moved their changes of work function, which depend strongly on the packing, by about 0.14 eV (12%) on average, and by up to 1.6 eV."], "members": [{"member": "R–PO(OH)₂ → RPO₃H* + H*", "note": "Protons moved as it relaxed. In each cell the molecules have given 4 to the face, where by the equation they give 2. The values are of the relaxed structure. One of the face's Sr has moved by 1.2 Å under the layer, and the values include that change of the face.", "rev-vdW-DF2": 1.93, "r²SCAN+rVV10": 2.1, "optB88-vdW": 1.96, "BEEF-vdW": 2.05}, {"member": "R–SO₃H → RSO₃* + H*", "rev-vdW-DF2": 1.63, "r²SCAN+rVV10": 1.76, "optB88-vdW": 1.64, "BEEF-vdW": 1.69}], "agreement": {"margin": 0.3, "all methods": {"on_each_member's_sign": {"agree": 2, "disagree": 0}, "on_each_pair's_order": {"agree": 0, "disagree": 0, "too_close_to_tell": 1}}, "r²SCAN+rVV10 against rev-vdW-DF2": {"on_each_member's_sign": {"agree": 2, "disagree": 0}, "on_each_pair's_order": {"agree": 0, "disagree": 0, "too_close_to_tell": 1}, "mean_difference": 0.15, "mean_absolute_difference_as_percent_of_the_mean_size": 8.4, "mean_absolute_difference_in_changes_between_members_as_percent_of_their_mean_size": 13.3}, "optB88-vdW against rev-vdW-DF2": {"on_each_member's_sign": {"agree": 2, "disagree": 0}, "on_each_pair's_order": {"agree": 0, "disagree": 0, "too_close_to_tell": 1}, "mean_difference": 0.02, "mean_absolute_difference_as_percent_of_the_mean_size": 1.1, "mean_absolute_difference_in_changes_between_members_as_percent_of_their_mean_size": 6.7}, "BEEF-vdW against rev-vdW-DF2": {"on_each_member's_sign": {"agree": 2, "disagree": 0}, "on_each_pair's_order": {"agree": 0, "disagree": 0, "too_close_to_tell": 1}, "mean_difference": 0.09, "mean_absolute_difference_as_percent_of_the_mean_size": 5.1, "mean_absolute_difference_in_changes_between_members_as_percent_of_their_mean_size": 20.0}}}]}